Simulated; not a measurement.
{"series": "Core-level shifts of Mg in wurtzite ZnO", "what_changes": "its site, its partner and the charge", "about": "These values are gathered from the members' own records, and the series may have further members that aren't given here. A pair of members is compared in the methods that have both. The methods disagree on it if two put it in opposite orders, each by more than any stated margin, and it's otherwise too close to tell if one is within that margin. Signs are counted likewise. A percentage is null where the mean size is within the margin. Agreement between methods doesn't show that they're right.", "quantities": [{"quantity": "its Mg 2p shift, against the line of Mg_Zn(0) in the same crystal, in eV", "methods_and_checks": ["Each is a ΔSCF shift in VASP, with a whole core hole, on r²SCAN's structure in a cell of 140 sites, and is positive for a higher binding energy. A small v is a vacancy. This method missed its lab check: r²SCAN's shifts of hosts' atoms were a mean 56% off those measured for the same bonds at surfaces, at interfaces and in films, mostly too large at charged defects and too small at neutral ones, and its shifts of guests were 89% off. That of Si–H in silicon had the wrong sign, and no metal's line was checked. In our test on one pair of gas molecules, the frozen core of this PAW file for Mg made the Mg 2p shift 13% larger than all-electron ΔSCF's in PySCF."], "members": [{"member": "Ag_Zn–Mg_Zn(-1)", "note": "The Mg has 4 O at 1.91 to 1.96 Å.", "r²SCAN": -0.55, "HSE06": -0.56, "PBEsol": -0.53}, {"member": "Al_Zn–Mg_Zn(+1)", "note": "The Mg has 4 O at 1.95 to 2.01 Å.", "r²SCAN": 0.61, "HSE06": 0.63, "PBEsol": 0.58}, {"member": "F_O–Mg_Zn(+1)", "note": "The Mg has 3 O at 1.93 to 1.94 Å and 1 F at 1.97 Å.", "r²SCAN": 0.98, "HSE06": 1.03, "PBEsol": 0.92}, {"member": "Ga_Zn–Mg_Zn(+1)", "note": "The Mg has 4 O at 1.95 to 2.00 Å.", "r²SCAN": 0.57, "HSE06": 0.59, "PBEsol": 0.54}, {"member": "In_Zn–Mg_Zn(+1)", "note": "The Mg has 4 O at 1.94 to 1.99 Å.", "r²SCAN": 0.5, "HSE06": 0.53, "PBEsol": 0.48}, {"member": "Li_Zn–Mg_Zn(-1)", "note": "The Mg has 4 O at 1.92 to 1.98 Å.", "r²SCAN": -0.52, "HSE06": -0.54, "PBEsol": -0.5}, {"member": "Mg_Zn–H_i(+1)", "note": "The Mg has 4 O at 1.94 to 2.00 Å.", "r²SCAN": 0.68, "HSE06": 0.71, "PBEsol": 0.65}, {"member": "Mg_Zn–Li_i(+1)", "note": "The Mg has 4 O at 1.96 to 2.00 Å.", "r²SCAN": 0.53, "HSE06": 0.55, "PBEsol": 0.51}, {"member": "Mg_Zn–Mg_Zn(0)", "note": "The Mg has 4 O at 1.96 Å.", "r²SCAN": 0.01, "HSE06": 0.01, "PBEsol": 0.01}, {"member": "Mg_Zn–Na_Zn(-1)", "note": "The Mg has 4 O at 1.91 to 1.97 Å.", "r²SCAN": -0.56, "HSE06": -0.58, "PBEsol": -0.54}, {"member": "Mg_Zn–Si_Zn(+2)", "note": "The Mg has 4 O at 1.94 to 2.06 Å.", "r²SCAN": 1.16, "HSE06": 1.2, "PBEsol": 1.12}, {"member": "Mg_Zn–Sn_Zn(+2)", "note": "The Mg has 4 O at 1.93 to 2.03 Å.", "r²SCAN": 1.03, "HSE06": 1.07, "PBEsol": 0.98}, {"member": "Mg_Zn–v_Zn(-2)", "note": "The Mg has 4 O at 1.88 to 2.00 Å.", "r²SCAN": -1.01, "HSE06": -1.05, "PBEsol": -0.96}], "agreement": {"margin": 0.1, "all methods": {"on_each_member's_sign": {"agree": 12, "disagree": 0, "too_close_to_tell": 1}, "on_each_pair's_order": {"agree": 67, "disagree": 0, "too_close_to_tell": 11}}, "HSE06 against r²SCAN": {"on_each_member's_sign": {"agree": 12, "disagree": 0, "too_close_to_tell": 1}, "on_each_pair's_order": {"agree": 67, "disagree": 0, "too_close_to_tell": 11}, "mean_difference": 0.0123, "mean_absolute_difference_as_percent_of_the_mean_size": 3.9, "mean_absolute_difference_in_changes_between_members_as_percent_of_their_mean_size": 3.9}, "PBEsol against r²SCAN": {"on_each_member's_sign": {"agree": 12, "disagree": 0, "too_close_to_tell": 1}, "on_each_pair's_order": {"agree": 67, "disagree": 0, "too_close_to_tell": 11}, "mean_difference": -0.0131, "mean_absolute_difference_as_percent_of_the_mean_size": 4.5, "mean_absolute_difference_in_changes_between_members_as_percent_of_their_mean_size": 4.6}}}]}